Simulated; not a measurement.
{"subject": "Segregation of Hf to the (10-11)[1-210] symmetric tilt boundary of Ru (hcp)", "series": ["Guests at the (10-11)[1-210] symmetric tilt boundary of Ru (hcp), in which the guest changes", "Hf at the grain boundaries of Ru (hcp), in which the boundary changes", "Hf at the (10-11)[1-210] symmetric tilt boundary of hcp metals, in which the host changes"], "method": "Plane-wave PAW r²SCAN, at a cutoff of 450 eV, with no spin–orbit coupling, zero-point energy or entropy. The periodic cell has 140 sites and one guest for every 0.66 nm² of the boundary, 8.3 Å from its images. Its size is fixed, and its second boundary, whose atoms are held, is 14.4 Å away. The learned potential PET-MAD proposed forms at the boundary from 19 starts. r²SCAN relaxed 4 of those forms, mostly the likeliest to be lowest. The perfect crystal, in a cell of 96 sites, was searched likewise. The starts had the guest both on sites and in holes, and an atom that it replaces goes to the perfect crystal. A guest beside a vacancy wasn't tried, and a large one may lie lower there. Relaxations ran to 0.015 eV/Å, looser than the program's default, on 6 k-points with a Gaussian smearing of 0.25 eV. Each energy is a single point on 29 k-points, at a smearing of 0.15 eV, with a search for lower electronic states, extrapolated to no smearing. In those the program solves a few k-points and interpolates to the rest, which isn't its default, and the search's trials take a coarser mesh. The other cells' meshes are about as dense. The other methods are such single points on r²SCAN's lowest structures, scaled to their own volume of Ru: PBEsol (360 eV, lengths × 0.9954) and RPBE (360 eV, lengths × 1.0116). Neighbours are an element's atoms up to 1.25 times as far as its nearest. A segregation energy is a form's energy less that of the guest's lowest form in the perfect crystal, so a negative one means that the boundary binds it. Whether the guest would dissolve or precipitate isn't tested.", "known_errors": "In our tests on 14 cases in metals, twice the area moved the lowest segregation energy by 0.04 eV on average (6% of the mean size, and at most 0.20 eV), and the change in the work of separation by 0.05 eV on average (5% of the mean size, and at most 0.39 eV). Harder searches on other potentials found a form over 0.05 eV lower, in the bulk or at the boundary, in none of 40 random cases, and on the faces in 1 of 40.", "lab_check": "This sort missed its lab check, of segregation energies in metals. Differences between guests' enthalpies in one metal were off by 0.43 eV, or 139% of their measured size. The median of three of our higher-energy boundaries stood for a polycrystal. Ours is the lowest site's energy at 0 K, while a measurement is made hot, and averages over many sites.", "clean_boundary": {"method": "r²SCAN", "crystal": "hcp", "disorientation_deg": 57.59, "energy_J_m2": 0.591, "excess_volume_A": 0.06, "work_of_separation_J_m2": 5.73, "roomiest_hole_radius_A": 1.89, "roomiest_hole_radius_in_the_bulk_A": 1.89, "repeat_in_coincidence_cells": 1, "found_by": "A search of 1,969 trials on interatomic potentials, ranked by the learned PET-MAD, varied the grains' slide, the boundary's number of atoms and its repeat, at the crystal's composition. r²SCAN relaxed the lowest candidates, and this is the lowest of those that ended soundly, or the simplest that ties with it."}, "in_the_perfect_crystal": [{"form": "in place of Ru", "r²SCAN": {"site_without_the_guest": {"neighbours": "12 Ru at a mean 2.67 Å", "Voronoi_volume_A3": 13.5}, "guest_to_neighbours_A": {"Ru": [2.71, 2.71, 2.71, 2.71, 2.71, 2.71, 2.76, 2.76, 2.76, 2.76, 2.76, 2.76]}, "guest_Voronoi_volume_A3": 14.4, "largest_move_of_the_host_A": 0.06, "guest_Bader_charge_e": 1.61}}], "at_the_boundary": [{"form": "in place of Ru, on the plane (the roomiest site)", "such_places_per_nm2": 7.6, "r²SCAN": {"site_without_the_guest": {"neighbours": "13 Ru at a mean 2.75 Å", "Voronoi_volume_A3": 14.1}, "guest_to_neighbours_A": {"Ru": [2.67, 2.67, 2.67, 2.76, 2.76, 2.8, 2.8, 2.8, 2.8, 2.92, 2.92, 2.92, 2.92]}, "guest_Voronoi_volume_A3": 15.0, "largest_move_of_the_host_A": 0.07, "guest_Bader_charge_e": 1.64, "segregation_energy_eV": -0.52}}, {"form": "in place of Ru, 2.3 Å from the plane", "such_places_per_nm2": 15.21, "r²SCAN": {"site_without_the_guest": {"neighbours": "12 Ru at a mean 2.69 Å", "Voronoi_volume_A3": 13.7}, "guest_to_neighbours_A": {"Ru": [2.56, 2.66, 2.71, 2.71, 2.75, 2.75, 2.78, 2.78, 2.79, 2.79, 2.91, 2.91]}, "guest_Voronoi_volume_A3": 14.8, "largest_move_of_the_host_A": 0.09, "guest_Bader_charge_e": 1.62, "segregation_energy_eV": -0.2}}, {"form": "in place of Ru, 1.9 Å from the plane", "such_places_per_nm2": 15.21, "r²SCAN": {"site_without_the_guest": {"neighbours": "12 Ru at a mean 2.68 Å", "Voronoi_volume_A3": 13.6}, "guest_to_neighbours_A": {"Ru": [2.64, 2.69, 2.69, 2.73, 2.73, 2.74, 2.76, 2.76, 2.78, 2.78, 2.8, 2.8]}, "guest_Voronoi_volume_A3": 14.6, "largest_move_of_the_host_A": 0.11, "guest_Bader_charge_e": 1.61, "segregation_energy_eV": -0.06}}, {"form": "in place of Ru, on the plane (the tightest site)", "such_places_per_nm2": 7.6, "r²SCAN": {"site_without_the_guest": {"neighbours": "11 Ru at a mean 2.61 Å", "Voronoi_volume_A3": 13.0}, "guest_to_neighbours_A": {"Ru": [2.59, 2.59, 2.67, 2.67, 2.69, 2.69, 2.69, 2.69, 2.69, 2.75, 2.75]}, "guest_Voronoi_volume_A3": 14.0, "largest_move_of_the_host_A": 0.09, "guest_Bader_charge_e": 1.55, "segregation_energy_eV": 0.29}}], "lowest_form": {"segregation_energy_eV": {"r²SCAN": -0.52, "PBEsol": -0.55, "RPBE": -0.5}, "agreement": "The methods agree on the sign. In r²SCAN, PBEsol and RPBE the boundary binds the guest. They span 0.05 eV, or 9% of the largest."}, "cohesion": {"method": "The cell is parted at the weakest cut that was found for the clean boundary (others may be as weak) by 13 Å of vacuum, with a dipole correction, and relaxed. The change in the work of separation is the guest's energy on the faces less that in its lowest form at the boundary (Rice and Wang's measure), so a positive one strengthens it and a negative one embrittles it. This is ideal brittle parting, with no plasticity, and it matters only as far as the guest gathers there. r²SCAN relaxed 2 of the potential's forms on the faces.", "lab_check": "This sort passed its lab check, of the sign of a guest's effect on cohesion in metals. Most of those measurements are loose, and the size of the change is unchecked.", "with_the_guest_in_its_lowest_form_on_or_just_under_either_face": {"form": "in place of Ru, 0.3 Å beyond the outermost plane of a face", "r²SCAN": {"site_without_the_guest": {"neighbours": "8 Ru at a mean 2.63 Å"}, "guest_off_that_site_A": 0.38, "guest_to_neighbours_A": {"Ru": [2.65, 2.76, 2.76, 2.83, 2.83, 2.84, 2.84, 2.89]}, "largest_move_of_the_host_A": 0.09, "guest_Bader_charge_e": 1.5, "change_in_work_function_eV": -0.31, "segregation_energy_eV": -1.17}, "change_in_work_of_separation_eV_per_guest": {"r²SCAN": -0.65, "PBEsol": -0.78, "RPBE": -0.56}, "at_this_coverage": {"r²SCAN": {"J_m2": -0.16, "percent_of_the_clean_work": -2.8}}, "agreement": "The methods agree on the sign. In r²SCAN, PBEsol and RPBE it lowers the work of separation of the boundary. They span 0.22 eV, or 28% of the largest."}, "with_the_guest_left_where_that_cut_finds_it": {"form": "in place of Ru, in the outermost plane of a face", "r²SCAN": {"site_without_the_guest": {"neighbours": "9 Ru at a mean 2.65 Å"}, "guest_off_that_site_A": 0.45, "guest_to_neighbours_A": {"Ru": [2.59, 2.76, 2.76, 2.78, 2.78, 2.81, 2.81, 3.03, 3.03]}, "largest_move_of_the_host_A": 0.13, "guest_Bader_charge_e": 1.53, "change_in_work_function_eV": -0.17, "segregation_energy_eV": -0.84}, "change_in_work_of_separation_eV_per_guest": {"r²SCAN": -0.32, "PBEsol": -0.44, "RPBE": -0.27}, "at_this_coverage": {"r²SCAN": {"J_m2": -0.08, "percent_of_the_clean_work": -1.4}}, "agreement": "The methods agree on the sign. In r²SCAN, PBEsol and RPBE it lowers the work of this parting, which isn't the easiest. They span 0.17 eV, or 39% of the largest."}}, "structure": {"about": "The lowest form at the boundary, relaxed in r²SCAN, in Å, from the guest outwards. The boundary is normal to z.", "cell": [[6.76, -4.863, 0.0], [6.76, 4.863, 0.0], [0.0, 0.0, 28.861]], "atoms": "Hf 0.00 0.00 0.00; Ru 0.00 2.67 0.00; Ru 1.36 -2.29 0.00; Ru -1.37 -2.29 0.00; Ru -2.76 -0.02 0.00; Ru 2.76 -0.02 0.00; Ru 1.37 1.47 1.95; Ru 1.37 1.47 -1.95; Ru -1.38 1.46 -1.95; Ru -1.38 1.47 1.95; Ru 1.36 -1.17 2.31; Ru 1.36 -1.17 -2.30; Ru -1.36 -1.17 2.31; Ru -1.36 -1.17 -2.31; Ru 2.68 2.58 0.00; Ru -2.68 2.58 0.00; Ru 0.00 -3.43 1.89; Ru 0.00 -3.43 -1.89; Ru 0.00 0.34 3.98; Ru 0.00 0.34 -3.98; Ru 0.00 3.70 -2.29; Ru 0.00 3.70 2.29; Ru 4.05 1.42 1.90; Ru 4.05 1.42 -1.90; Ru -4.05 1.42 -1.90; Ru -4.05 1.42 1.90; Ru -4.05 -1.14 -2.27; Ru -4.05 -1.14 2.27; Ru 4.05 -1.14 2.27; Ru 4.05 -1.14 -2.27; Ru 2.70 0.33 -3.99; Ru 2.70 0.33 3.99; Ru -2.70 0.34 -3.99; Ru -2.70 0.34 3.99; Ru 0.00 -2.29 4.30; Ru 0.00 -2.29 -4.31; Ru -1.35 2.59 4.33; Ru -1.35 2.59 -4.33; Ru 1.35 2.59 4.33; Ru 1.35 2.59 -4.33; Ru 5.40 -0.02 0.00; Ru -5.40 -0.02 0.00; Ru -2.71 -2.27 -4.32; Ru -2.71 -2.28 4.32; Ru 2.71 -2.28 4.32; Ru 2.71 -2.28 -4.32; Ru 1.35 -0.79 6.03; Ru 1.35 -0.79 -6.03; Ru -1.35 -0.79 -6.03; Ru -1.35 -0.79 6.03; Ru 0.00 1.45 -6.37; Ru 0.00 1.45 6.37; Ru 5.40 0.34 3.99; Ru 5.40 0.34 -3.99; Ru -5.40 0.34 -3.99; Ru -5.40 0.34 3.99; Ru -2.71 1.46 -6.38; Ru -2.71 1.46 6.38; Ru 2.71 1.46 -6.38; Ru 2.71 1.46 6.38; Ru 0.00 4.07 6.03; Ru 0.00 4.08 -6.03; Ru 4.06 -0.79 6.04; Ru -4.06 -0.79 -6.04; Ru -4.06 -0.79 6.04; Ru 4.06 -0.79 -6.04; Ru -1.35 -3.41 -6.38; Ru 1.35 -3.41 -6.38; Ru -1.35 -3.41 6.38; Ru 1.35 -3.41 6.38; Ru 0.00 -1.92 8.08; Ru 0.00 -1.92 -8.08; Ru -1.35 0.33 -8.43; Ru 1.35 0.33 -8.42; Ru -1.35 0.33 8.43; Ru 1.35 0.33 8.43; Ru 1.35 2.95 -8.08; Ru 1.35 2.95 8.08; Ru -1.35 2.95 -8.08; Ru -1.35 2.95 8.08; Ru -2.70 -1.91 8.08; Ru 2.70 -1.91 8.08; Ru -2.70 -1.91 -8.08; Ru 2.70 -1.91 -8.08; Ru -4.06 0.33 -8.42; Ru -4.05 0.33 8.42; Ru 4.06 0.33 -8.42; Ru 4.06 0.33 8.42; Ru 0.00 -4.54 -8.42; Ru 0.00 -4.53 8.42; Ru 0.00 1.82 -10.14; Ru 0.00 1.82 10.14; Ru 0.00 -0.80 -10.46; Ru 0.00 -0.80 10.46; Ru -2.70 1.82 -10.14; Ru 2.70 1.82 -10.14; Ru -2.70 1.82 10.14; Ru 2.71 1.82 10.14; Ru -1.35 -3.05 -10.14; Ru 1.35 -3.05 -10.14; Ru -1.35 -3.05 10.14; Ru 1.35 -3.05 10.14; Ru -2.70 -0.80 -10.46; Ru -2.70 -0.80 10.46; Ru 2.71 -0.80 -10.46; Ru 2.71 -0.80 10.46; Ru -5.41 -0.80 -10.46; Ru -5.41 -0.80 10.46; Ru 5.41 -0.80 -10.46; Ru 5.41 -0.80 10.46; Ru 1.35 0.69 -12.16; Ru -1.35 0.69 -12.16; Ru 1.35 0.69 12.16; Ru -1.35 0.69 12.16; Ru -1.35 -1.89 -12.55; Ru 1.35 -1.89 -12.55; Ru -1.35 -1.89 12.55; Ru 1.35 -1.89 12.55; Ru -4.06 0.69 -12.16; Ru -4.06 0.69 12.16; Ru 4.06 0.69 -12.16; Ru 4.06 0.69 12.16; Ru 0.00 -4.17 -12.16; Ru 0.00 -4.17 12.16; Ru 0.00 2.98 -12.55; Ru 0.00 2.98 12.55; Ru -4.05 -1.89 -12.55; Ru -4.05 -1.89 12.55; Ru 4.06 -1.89 -12.55; Ru 4.06 -1.89 12.55; Ru 0.00 -0.46 14.43; Ru -1.35 1.78 14.43; Ru 1.35 1.78 14.43; Ru -2.70 -0.46 14.43; Ru 2.71 -0.46 14.43; Ru 0.00 -3.08 14.43; Ru -4.05 1.78 14.43; Ru 4.06 1.78 14.43; Ru -5.41 -0.46 14.43; Ru 5.41 -0.46 14.43"}, "run_times": ["relaxations with the learned potential PET-MAD, which propose the guest's sites, 3 runs (96 to 140 atoms): 143 to 299 s each on 16 vCPUs (AMD EPYC).", "r²SCAN relaxation, 10 runs (96 to 140 atoms): 79 to 1,775 s each on 8 vCPUs (AMD EPYC, Intel Xeon).", "r²SCAN single point, with a search for lower electronic states, in the DFT code, 2 runs (96 atoms): 659 to 1,134 s each on 8 vCPUs (AMD EPYC, Intel Xeon).", "PBEsol stresses of the perfect crystal, for its lattice, in the DFT code (2 atoms): 13 s on 16 vCPUs (AMD EPYC).", "PBEsol single point, with a search for lower electronic states, in the DFT code, 2 runs (96 atoms): 295 to 544 s each on 8 vCPUs (AMD EPYC, Intel Xeon).", "RPBE stresses of the perfect crystal, for its lattice, in the DFT code (2 atoms): 13 s on 16 vCPUs (AMD EPYC).", "RPBE single point, with a search for lower electronic states, in the DFT code, 2 runs (96 atoms): 255 to 431 s each on 8 vCPUs (AMD EPYC, Intel Xeon).", "r²SCAN single point, with a search for lower electronic states, in the DFT code, 3 runs (140 atoms): 46 to 108 s each on one H100.", "r²SCAN single point, with a search for lower electronic states, in the DFT code, 4 runs (140 atoms): 840 to 1,084 s each on 16 vCPUs (AMD EPYC).", "PBEsol single point, with a search for lower electronic states, in the DFT code, 3 runs (140 atoms): 28 to 35 s each on one H100.", "PBEsol single point, with a search for lower electronic states, in the DFT code, 2 runs (140 atoms): 20 to 44 s each on one H200.", "RPBE single point, with a search for lower electronic states, in the DFT code, 3 runs (140 atoms): 23 to 36 s each on one H100.", "RPBE single point, with a search for lower electronic states, in the DFT code, 2 runs (140 atoms): 31 to 36 s each on one H200.", "r²SCAN relaxation, 4 runs (140 atoms): 17 to 23 s each on one H100.", "r²SCAN single point, with a search for lower electronic states, in the DFT code (140 atoms): 73 s on one H200."]}